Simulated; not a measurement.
{"formula": "YScPd", "space_group": "Pnma", "property": "Bader charges", "method": {"name": "r²SCAN, with Bader's analysis of the density", "program": "our DFT code", "known_error": "In our tests on over 100 crystals, our DFT code's and VASP's mean charges of an element differed by 0.01 e in the median, and by about 0.3 e at most, in perchlorates, where our DFT code's match a calculation with all the electrons."}, "notes": ["A Bader charge is not an oxidation state: in a salt it's usually smaller, and in an alloy it also counts how the atoms share the space.", "Our own script averages the atoms' charges, and gives any maximum of the density on a bond between two like atoms of a non-metal or metalloid to those atoms.", "Electrons between the atoms, as in an electride, count as an atom's unless the density has a maximum there."], "structure": {"cell": {"a": 6.956, "b": 4.712, "c": 8.386}, "sites": [["Y", "4c", 0.0207, 0.25, 0.1762], ["Sc", "4c", 0.1387, 0.25, 0.5765], ["Pd", "4c", 0.2568, 0.25, 0.903]], "relaxed_in": "r²SCAN", "starting_structure": "a guess, made by putting other elements into another crystal's structure, and relaxing or resizing it with learned potentials"}, "values": {"mean_charges_e": {"Y": 1.46, "Sc": 1.36, "Pd": -2.82}, "mean_basin_volumes_Å3": {"Y": 18.2, "Sc": 13.3, "Pd": 37.2}}, "ground_state": {"method": "r²SCAN", "program": "our DFT code", "energy_above_hull_meV_per_atom": 0, "magnetic_order": "none"}, "notes_on_the_results": {"notes": ["The remaining notes are on the crystal's structure and ground state.", "An estimate puts this formula's other structure higher. It rests on a stored DFT result in VASP's r²SCAN, shifted by a fit to the scale of our DFT code's r²SCAN. Only the shift depends on a structure that a learned potential relaxed."]}, "run_times": {"this_property": ["Our DFT code, r²SCAN single point with Bader charges (12 atoms, 320 k-points): 20 s on 16 vCPUs (AMD EPYC)."]}}